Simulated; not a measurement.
{"formula": "Ra3ThSe7", "space_group": "Imm2", "property": "Bader charges", "method": {"name": "r²SCAN+rVV10, with Bader's analysis of the density", "program": "our DFT code", "known_error": "In our tests on over 100 crystals, our DFT code's and VASP's mean charges of an element differed by 0.01 e in the median, and by about 0.3 e at most, in perchlorates, where our DFT code's match a calculation with all the electrons."}, "notes": ["Sites are numbered by element in the order of the structure's list, and are given only where an element's atoms differ by 0.05 e or more.", "A Bader charge is not an oxidation state: in a salt it's usually smaller, and in an alloy it also counts how the atoms share the space.", "Our own script averages the atoms' charges, and gives any maximum of the density on a bond between two like atoms of a non-metal or metalloid to those atoms.", "The values leave out spin–orbit coupling.", "The remaining notes are on the crystal's structure and ground state.", "Nearly all the compounds of Ra from which the hull is built are copies of like elements' compounds, so a missing competing phase is likelier than usual.", "The gap in r²SCAN+rVV10 is typically 20 to 30% too narrow, by our tests."], "structure": {"cell": {"a": 5.899, "b": 12.742, "c": 9.719}, "sites": [["Ra", "2a", 0, 0, 0], ["Ra", "4d", 0, 0.2593, 0.2939], ["Th", "2b", 0, 0.5, 0.9109], ["Se", "2a", 0, 0, 0.3552], ["Se", "4c", 0.2976, 0, 0.6961], ["Se", "4d", 0, 0.2697, 0.9506], ["Se", "4d", 0, 0.4062, 0.6204]], "relaxed_in": "r²SCAN+rVV10", "starting_structure": "a guess, made by putting other elements into another crystal's structure, with its cell estimated from like compounds, by learned potentials and a fit to DFT's volumes"}, "values": {"mean_charges_e": {"Ra": 1.48, "Th": 2.24, "Se": -0.95}, "charges_of_unlike_sites_e": {"Se1": -1.28, "Se2": -0.68, "Se3": -1.32, "Se4": -0.7}, "mean_basin_volumes_Å3": {"Ra": 31.4, "Th": 21.4, "Se": 35.3}}, "ground_state": {"method": "r²SCAN+rVV10", "program": "our DFT code", "energy_above_hull_meV_per_atom": 1, "magnetic_order": "none"}, "run_times": {"this_property": ["Our DFT code, r²SCAN+rVV10 single point with Bader charges (11 atoms, 135 k-points): 1.8 min on 4 vCPUs (Intel Xeon)."]}}